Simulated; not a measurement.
{"formula": "GaGeAt", "space_group": "Cmcm", "property": "effective masses", "method": {"name": "r²SCAN+rVV10 without spin–orbit coupling or phonons, as the bare bands' conductivity masses, averaged over each edge's carriers at 300 K", "program": "The DFT code and BoltzTraP2 26.3.1", "known_error": "Our tests don't cover masses that fail their checks, or that are from a gap under 0.1 eV."}, "notes": ["The remaining notes are on the crystal's structure and ground state.", "Nearly all the compounds of At from which the hull is built are copies of like elements' compounds, so a missing competing phase is likelier than usual.", "Spin–orbit coupling, left out unless a result names it, is strong in At. In our r²SCAN tests it raised four astatides' formation energies by 0.2 eV per At atom, lowered KAtF₄'s by as much, and narrowed the astatides' gaps by up to 0.9 eV.", "The ground state's two gaps alone don't show whether spin–orbit coupling has inverted the bands."], "caution": "Some of these results are doubtful; see the notes after them.", "structure": {"cell": {"a": 4.273, "b": 21.434, "c": 4.077}, "sites": [["Ga", "4c", 0, 0.0885, 0.25], ["Ge", "4c", 0, 0.5333, 0.25], ["At", "4c", 0, 0.8215, 0.25]], "relaxed_in": "r²SCAN+rVV10", "starting_structure": "a guess, made by putting other elements into another crystal's structure, with its cell estimated from like compounds, by learned potentials and a fit to DFT's volumes"}, "values": {"electron_mass_mₑ": null, "hole_mass_mₑ": null}, "ground_state": {"method": "r²SCAN+rVV10", "program": "dft", "energy_above_hull_meV_per_atom": 0, "magnetic_order": "none"}, "notes_on_the_results": {"notes": ["Carrier masses, by BoltzTraP2 on the DFT code's bands in r²SCAN+rVV10 without spin–orbit coupling, whose gap is 0.05 eV. They are averaged over the carriers in all of a band edge's valleys at 300 K, with one relaxation time. Below, k is in the reciprocal axes of the conventional cell. The figures in these notes are only a guide, and aren't given as values.", "Electrons, whose edge lies at the zone-boundary point k = (0, 1, 0): 0.021 mₑ along a, 0.092 along c and 0.11 along b, with a harmonic mean of 0.044. Within the layers the mass runs from 0.021 mₑ along a to 0.092 along c, with a harmonic mean of 0.034. Their density-of-states mass, with all bands and valleys, is 0.047 mₑ. At the edge's own wavevector, the next band lies 0.66 eV higher. Among the states within 0.1 eV of the edge, that vertical distance falls to about 0.57 eV.", "Holes, whose edge lies at the zone-boundary point k = (0, 1, 0): 0.035 mₑ along a, 0.88 along b and 1.55 along c, with a harmonic mean of 0.10. Within the layers the mass runs from 0.035 mₑ along a to 1.55 along c, with a harmonic mean of 0.069. Their density-of-states mass, with all bands and valleys, is 0.34 mₑ. At the edge's own wavevector, the next band lies 1.22 eV lower. Among the states within 0.1 eV of the edge, that vertical distance falls to about 1.11 eV.", "With a gap under 0.1 eV the masses are unsure, since a slight error in the levels could close it, or change a light mass greatly.", "A check of the slopes at some points suggests that the interpolation makes the electrons about 10% too heavy.", "The remaining notes are on the crystal's structure and ground state.", "In r²SCAN+rVV10, a gap as narrow as this crystal's is often half the real one, or less."]}, "run_times": {"this_property": ["r²SCAN+rVV10 single point with band energies (6 atoms, 120 k-points, bands at 65 k-points): 35 s on 4 vCPUs (Intel Xeon).", "r²SCAN+rVV10 single point with band energies, 5 runs (6 atoms, 120 k-points): from 15 s (bands at 138 k-points) to 23 s (bands at 320 k-points) on 16 vCPUs (Intel Xeon), summing to 94 s.", "BoltzTraP2, band interpolation and Boltzmann transport (6 atoms, 3 bands, 669 irreducible k-points): 25 s on 4 vCPUs (AMD EPYC).", "Together these used 29 vCPU-minutes."]}}